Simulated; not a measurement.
{"material": "Cmcm ZrSi₂(021) on P6₃/mmc WSe₂(0001)", "family": "metals on semiconductors and insulators", "design": {"substrate": "WSe2", "film": "ZrSi2", "fit": 1}, "method": "One abrupt interface between two stoichiometric slabs in vacuum, at 0 K, with the film strained to the substrate. Indices are on the axes of each space group's standard setting. Each crystal was relaxed beforehand in r²SCAN+rVV10 in VASP. The learned potential PET-MAD ranked its faces and endings, and with D3 chose the arrangement, and but for magnetic metals and some other magnets set the film's thinning and inner displacements and each slab's far face, which DFT holds as they are. r²SCAN+rVV10 in our DFT code (PAW, 480 eV, dipole correction) relaxed up to 6 Å on each side of the interface, and the same atoms of each slab alone, for up to three pairs of endings. The values are those of the pair with the highest work of separation less the cost of its two cuts, which is the potential's less what the bare slabs gain in DFT. Band edges are those of the unstrained bulk crystals in HSE06, plus any spin–orbit shift from r²SCAN in VASP, lined up by the atoms' potentials in each slab's middle, and followed to the interface along any field there.", "check_against_measurements": {"summary": "The barriers were compared with published measurements on 249 pairs, whatever face was measured and with a pair's two barriers related by its measured gap, and were 0.45 eV off for electrons and 0.53 for holes (root mean square), with the largest misses on wide gaps. Their differences between two substrates under one metal beat predicting none, though for electrons only narrowly without the gaps of over 5 eV, but those between two metals on one substrate didn't: they were 0.44 eV off against 0.38, though 70% of those measured at 0.2 eV or more had the right sign. The works were compared with those of 62 pairs, mostly from liquid drops on ceramics or glass and then raised by 28% (the median by which the solid metals' calculated surface energies exceed their liquids' measured surface tensions), and were 0.76 J/m² too high on average, most of all on nitrides, SiC and diamond, and their differences were worse than predicting none (1.04 against 0.54 J/m²). The dipole is unchecked. Where two metals' barriers were calculated to differ by 0.65 eV or more, the measured difference was typically a third of that, so a ranking of metals is the calculation's, and may not hold in real contacts. The 25 electron barriers that were calculated at 0.6 eV or less, with 1.5 eV or more for holes, were 0.5 eV too low on average. About a fifth of the library was added after this comparison: most of its magnets, ordered alloys and semimetals, every crystal of over 24 atoms, and those with Pr, Nd or a noble gas. Eleven electron barriers with those metals, seven of them Cr's, were then 0.77 eV off, or 0.43 without Cr on BN, which was 2.2 eV too low. Three more were stopped unfinished.", "properties": {"electron barrier": {"bar": "missed, with an error in a change of substrate of 0.63 eV, against a bar of 0.40 and 1.31 for predicting no change", "least_change_taken_as_resolved": "0.65 eV"}, "hole barrier": {"bar": "missed, with an error in a change of substrate of 0.80 eV, against a bar of 0.40 and 1.71 for predicting no change", "least_change_taken_as_resolved": "0.8 eV"}}, "failed": {"a barrier's change between two metals on one substrate": "an error of 0.44 eV, against a bar of 0.40 and 0.38 for predicting no change", "work of separation": "an error in a change of 1.04 J/m², against a bar of 0.45 and 0.54 for predicting no change"}}, "known_limit": "Against measurements of liquid metals on crystals with a gap, this method's works of separation did worse than predicting no change. They are those of ideal, clean faces, and can be many times the measured ones, above all on diamond, SiC and nitrides.", "warnings": ["Nothing tests how far the two crystals would react in time, or whether this interface could be grown. Other faces, endings or oxygen contents can give very different values."], "substrate": {"formula": "WSe2", "space_group": "P6_3/mmc", "lattice_lengths_A": [3.299, 3.299, 13.083], "face": "(0001)", "cells_in_the_ending": 1, "outer_planes_before_relaxing": "Se, W at 1.7 Å", "on_the_relaxed_bare_face": "each element's outermost atom lies at a depth of 0.0 Å for Se and 1.7 Å for W", "hse06_gap_eV": 1.42, "r2scan_rvv10_gap_without_spin_orbit_coupling_eV": 1.12, "spin_orbit_coupling_included": true, "bare_ionisation_energy_eV": 5.12, "bare_electron_affinity_eV": 3.7}, "film": {"formula": "ZrSi2", "space_group": "Cmcm", "lattice_lengths_A": [3.682, 14.811, 3.664], "face": "(021)", "cells_in_the_ending": 1, "outer_planes_before_relaxing": "Si, Si at 0.3 Å, Zr₂ at 1.2 Å, Si at 2.0 Å", "on_the_relaxed_bare_face": "each element's outermost atom lies at a depth of 0.0 Å for Si and 1.1 Å for Zr", "note": "The lattice lengths are the unstrained crystal's, and the bare levels the strained film's.", "bare_work_function_eV": 4.91}, "fit": "4 cells of ZrSi₂(021) on 13 of WSe₂(0001), with [1-12] along [5-4-10], in 122.6 Å² and 252 atoms; the film is strained by +3.2% and −2.4% in the plane and +0.4% along its normal", "values": {"electron_barrier_eV": 1.02, "hole_barrier_eV": 0.4, "work_of_separation_J_per_m2": 0.35, "shortest_distance_across_A": 3.1, "interface_dipole_eV": 0.19}, "standard_errors": {}, "definitions": {"electron_barrier_eV": "The substrate's conduction edge less the Fermi level.", "hole_barrier_eV": "The Fermi level less the substrate's valence edge.", "work_of_separation_J_per_m2": "The energy to part the interface into two relaxed slabs, with the film still strained.", "shortest_distance_across_A": "The shortest distance between an atom of the substrate and one of the film.", "interface_dipole_eV": "How far joining raises the film's levels against the substrate's, from where a common vacuum level puts them."}, "search": ["the learned potential PET-MAD, with D3's dispersion, relaxed 32 placings, and has a work of separation of 0.48 J/m² for this one", "WSe₂ ends, before relaxing and in one cell of its face, in Se, W at 1.7 Å", "ZrSi₂ ends, before relaxing and in one cell of its face, in Si, Si at 0.3 Å, Zr₂ at 1.2 Å, Si at 2.0 Å"], "other_endings": [], "bonding": "shortest distance across 3.10 Å (Si–Se, the film's atom first); contacts within 1.17 times their covalent radii and 0.7 Å of both atoms' shortest: none", "structure": {"cell_A": [[-1.65, 8.572, 0.0], [-13.197, -5.715, 0.0], [0.0, 0.0, 51.2]], "symbols": "Se W Se Se W Se Se W Se Se W Se Se W Se Se W Se Se W Se Se W Se Se W Se Se W Se Se W Se Se W Se Se W Se Se W Se Se W Se Se W Se Se W Se Se W Se Se W Se Se W Se Se W Se Se W Se Se W Se Se W Se Se W Se Se W Se Se W Se Se W Se Se W Se Se W Se Se W Se Se W Se Se W Se Se W Se Se W Se Se W Se Se W Se Se W Se Se W Se Se W Se Se W Se Se W Se Se W Se Se W Se Se W Se Se W Se Se W Se Se W Se Se W Se Se W Se Se W Se Se W Se Si Si Zr Zr Si Si Si Si Zr Zr Si Si Si Si Zr Zr Si Si Si Si Zr Zr Si Si Si Si Zr Zr Si Si Si Si Zr Zr Si Si Si Si Zr Zr Si Si Si Si Zr Zr Si Si Si Si Zr Zr Si Si Si Si Zr Zr Si Si Si Si Zr Zr Si Si Si Si Zr Zr Si Si Si Si Zr Zr Si Si Si Si Zr Zr Si Si Si Si Zr Zr Si Si Si Si Zr Zr Si Si", "substrate_atoms": 156, "positions_from_the_learned_potential_A": [[-9.89, -1.91, 6.56], [-11.54, -0.96, 8.22], [-9.89, -1.91, 9.88], [-11.55, -0.95, 13.2], [-9.9, -1.9, 14.87], [-11.55, -0.95, 16.53], [-9.9, -1.9, 19.74], [-11.55, -0.95, 21.41], [-9.9, -1.9, 23.08], [-11.57, -0.98, 26.36], [-9.9, -1.94, 28.02], [-11.56, -0.98, 29.67], [-11.54, 0.95, 6.56], [-13.19, 1.9, 8.22], [-11.54, 0.95, 9.88], [-13.2, 1.9, 13.2], [-11.55, 0.95, 14.87], [-13.2, 1.9, 16.53], [-11.55, 0.95, 19.74], [-13.2, 1.9, 21.41], [-11.55, 0.95, 23.08], [-13.23, 1.89, 26.37], [-11.58, 0.93, 28.02], [-13.21, 1.89, 29.71], [-6.59, -1.91, 6.56], [-8.24, -0.96, 8.22], [-6.59, -1.91, 9.88], [-8.25, -0.95, 13.2], [-6.6, -1.9, 14.87], [-8.25, -0.95, 16.53], [-6.6, -1.9, 19.74], [-8.25, -0.95, 21.41], [-6.6, -1.9, 23.08], [-8.25, -0.99, 26.36], [-6.62, -1.94, 28.05], [-8.27, -0.98, 29.69], [-8.24, 0.95, 6.56], [-9.89, 1.9, 8.22], [-8.24, 0.95, 9.88], [-9.9, 1.9, 13.2], [-8.25, 0.95, 14.87], [-9.9, 1.9, 16.53], [-8.25, 0.95, 19.74], [-9.9, 1.9, 21.41], [-8.25, 0.95, 23.08], [-9.92, 1.88, 26.36], [-8.27, 0.91, 28.02], [-9.92, 1.87, 29.67], [-9.89, 3.8, 6.56], [-9.89, -3.82, 8.22], [-9.89, 3.8, 9.88], [-9.9, -3.81, 13.2], [-9.9, 3.81, 14.87], [-9.9, -3.81, 16.53], [-9.9, 3.81, 19.74], [-9.9, -3.81, 21.41], [-9.9, 3.81, 23.08], [-9.92, -3.84, 26.37], [-9.91, 3.79, 28.03], [-9.91, -3.83, 29.7], [-4.94, 0.95, 6.56], [-6.59, 1.9, 8.22], [-4.95, 0.95, 9.88], [-6.6, 1.9, 13.2], [-4.95, 0.95, 14.87], [-6.6, 1.9, 16.53], [-4.95, 0.95, 19.74], [-6.6, 1.9, 21.41], [-4.95, 0.95, 23.08], [-6.6, 1.88, 26.38], [-4.96, 0.92, 28.06], [-6.62, 1.87, 29.69], [-6.59, 3.8, 6.56], [-8.24, 4.76, 8.22], [-6.59, 3.8, 9.88], [-8.25, 4.76, 13.2], [-6.6, 3.81, 14.87], [-8.25, 4.76, 16.53], [-6.6, 3.81, 19.74], [-8.25, 4.76, 21.41], [-6.6, 3.81, 23.08], [-8.25, 4.73, 26.38], [-6.61, 3.78, 28.06], [-8.27, 4.72, 29.72], [-1.64, 0.95, 6.56], [-3.3, 1.9, 8.22], [-1.65, 0.95, 9.88], [-3.3, 1.9, 13.2], [-1.65, 0.95, 14.87], [-3.3, 1.9, 16.53], [-1.65, 0.95, 19.74], [-3.3, 1.9, 21.41], [-1.65, 0.95, 23.08], [-3.31, 1.87, 26.4], [-1.66, 0.92, 28.08], [-3.32, 1.87, 29.74], [-3.29, 3.8, 6.56], [-4.95, 4.76, 8.22], [-3.3, 3.8, 9.88], [-4.95, 4.76, 13.2], [-3.3, 3.81, 14.87], [-4.95, 4.76, 16.53], [-3.3, 3.81, 19.74], [-4.95, 4.76, 21.41], [-3.3, 3.81, 23.08], [-4.96, 4.74, 26.4], [-3.32, 3.78, 28.07], [-4.96, 4.74, 29.74], [-4.94, 6.66, 6.56], [-4.95, -0.96, 8.22], [-4.95, 6.66, 9.88], [-4.95, -0.95, 13.2], [-4.95, 6.67, 14.87], [-4.95, -0.95, 16.53], [-4.95, 6.67, 19.74], [-4.95, -0.95, 21.41], [-4.95, 6.67, 23.08], [-4.96, -0.98, 26.39], [-4.97, 6.64, 28.07], [-4.98, -0.99, 29.72], [-11.54, -4.77, 6.56], [-13.19, -3.82, 8.22], [-11.54, -4.77, 9.88], [-13.2, -3.81, 13.2], [-11.55, -4.76, 14.87], [-13.2, -3.81, 16.53], [-11.55, -4.76, 19.74], [-13.2, -3.81, 21.41], [-11.55, -4.76, 23.08], [-13.22, -3.85, 26.39], [-11.56, -4.79, 28.05], [-13.2, -3.83, 29.73], [-13.19, -1.91, 6.56], [-1.65, 4.76, 8.22], [-13.19, -1.91, 9.88], [-1.65, 4.76, 13.2], [-13.2, -1.9, 14.87], [-1.65, 4.76, 16.53], [-13.2, -1.9, 19.74], [-1.65, 4.76, 21.41], [-13.2, -1.9, 23.08], [-1.68, 4.74, 26.39], [-13.21, -1.94, 28.04], [-1.65, 4.73, 29.69], [-1.64, 6.66, 6.56], [-3.3, 7.61, 8.22], [-1.65, 6.66, 9.88], [-3.3, 7.62, 13.2], [-1.65, 6.67, 14.87], [-3.3, 7.62, 16.53], [-1.65, 6.67, 19.74], [-3.3, 7.62, 21.41], [-1.65, 6.67, 23.08], [-3.32, 7.6, 26.4], [-1.67, 6.65, 28.05], [-3.31, 7.59, 29.73], [-11.99, 3.63, 44.64], [-11.87, -1.25, 44.19], [-9.61, 2.64, 43.54], [-9.4, -2.5, 43.41], [-10.48, 0.08, 42.69], [-11.91, 3.46, 42.32], [-11.11, -3.07, 41.36], [-9.19, 1.64, 40.95], [-10.26, 4.19, 40.29], [-10.07, -0.91, 40.03], [-11.14, 1.65, 39.35], [-10.89, -3.63, 39.02], [-11.74, -1.58, 38.04], [-9.83, 3.15, 37.7], [-9.25, -2.87, 37.02], [-10.71, 0.61, 36.77], [-11.78, 3.16, 36.09], [-11.52, -2.13, 35.7], [-9.07, 1.36, 34.77], [-10.5, 4.71, 34.35], [-9.92, -1.27, 33.69], [-11.37, 2.14, 33.52], [-10.77, -3.92, 32.86], [-12.27, -0.31, 32.44], [-8.69, 5.06, 44.64], [-8.57, 0.18, 44.19], [-6.31, 4.07, 43.54], [-6.1, -1.07, 43.41], [-7.18, 1.51, 42.69], [-8.61, 4.89, 42.32], [-7.81, -1.64, 41.36], [-5.89, 3.06, 40.95], [-6.96, 5.61, 40.29], [-6.77, 0.52, 40.03], [-7.84, 3.08, 39.35], [-7.59, -2.2, 39.02], [-8.44, -0.15, 38.04], [-6.53, 4.58, 37.7], [-5.95, -1.44, 37.01], [-7.41, 2.04, 36.77], [-8.48, 4.58, 36.09], [-8.22, -0.69, 35.71], [-5.77, 2.8, 34.75], [-7.18, 6.14, 34.33], [-6.63, 0.15, 33.69], [-8.07, 3.58, 33.51], [-7.48, -2.48, 32.88], [-8.98, 1.14, 32.46], [-5.39, 6.49, 44.64], [-5.27, 1.6, 44.19], [-3.01, 5.5, 43.54], [-2.8, 0.36, 43.41], [-3.88, 2.94, 42.69], [-5.31, 6.32, 42.32], [-4.51, -0.21, 41.36], [-2.59, 4.49, 40.95], [-3.66, 7.04, 40.29], [-3.47, 1.95, 40.03], [-4.54, 4.5, 39.35], [-4.29, -0.77, 39.02], [-5.14, 1.28, 38.04], [-3.23, 6.01, 37.7], [-2.66, -0.01, 37.01], [-4.11, 3.47, 36.77], [-5.18, 6.01, 36.06], [-4.91, 0.75, 35.69], [-2.48, 4.21, 34.75], [-3.88, 7.56, 34.34], [-3.33, 1.58, 33.62], [-4.75, 5.0, 33.44], [-4.16, -1.07, 32.83], [-5.73, 2.54, 32.43], [-2.09, 7.92, 44.64], [-1.97, 3.03, 44.19], [-12.91, 1.21, 43.54], [-12.7, -3.93, 43.41], [-13.78, -1.35, 42.69], [-2.02, 7.75, 42.32], [-1.22, 1.22, 41.36], [-12.49, 0.21, 40.95], [-13.56, 2.76, 40.29], [-13.37, -2.34, 40.03], [-1.25, 5.93, 39.35], [-0.99, 0.66, 39.02], [-1.84, 2.71, 38.04], [-13.13, 1.72, 37.7], [-12.56, -4.3, 37.01], [-14.01, -0.82, 36.77], [-1.88, 7.44, 36.09], [-1.63, 2.16, 35.69], [-12.37, -0.08, 34.77], [-13.8, 3.28, 34.35], [-13.22, -2.7, 33.66], [-1.44, 6.44, 33.51], [-0.86, 0.35, 32.85], [-2.35, 4.01, 32.43]], "relaxed_positions_A": [[-9.89, -1.91, 6.56], [-11.54, -0.96, 8.22], [-9.89, -1.91, 9.88], [-11.55, -0.95, 13.2], [-9.9, -1.9, 14.87], [-11.55, -0.95, 16.53], [-9.9, -1.9, 19.74], [-11.55, -0.95, 21.41], [-9.9, -1.9, 23.08], [-11.56, -0.97, 26.27], [-9.9, -1.93, 27.92], [-11.55, -0.97, 29.59], [-11.54, 0.95, 6.56], [-13.19, 1.9, 8.22], [-11.54, 0.95, 9.88], [-13.2, 1.9, 13.2], [-11.55, 0.95, 14.87], [-13.2, 1.9, 16.53], [-11.55, 0.95, 19.74], [-13.2, 1.9, 21.41], [-11.55, 0.95, 23.08], [-13.22, 1.89, 26.28], [-11.57, 0.94, 27.93], [-13.2, 1.9, 29.62], [-6.59, -1.91, 6.56], [-8.24, -0.96, 8.22], [-6.59, -1.91, 9.88], [-8.25, -0.95, 13.2], [-6.6, -1.9, 14.87], [-8.25, -0.95, 16.53], [-6.6, -1.9, 19.74], [-8.25, -0.95, 21.41], [-6.6, -1.9, 23.08], [-8.25, -0.98, 26.26], [-6.61, -1.93, 27.94], [-8.26, -0.97, 29.6], [-8.24, 0.95, 6.56], [-9.89, 1.9, 8.22], [-8.24, 0.95, 9.88], [-9.9, 1.9, 13.2], [-8.25, 0.95, 14.87], [-9.9, 1.9, 16.53], [-8.25, 0.95, 19.74], [-9.9, 1.9, 21.41], [-8.25, 0.95, 23.08], [-9.92, 1.88, 26.26], [-8.26, 0.93, 27.92], [-9.92, 1.88, 29.57], [-9.89, 3.8, 6.56], [-9.89, -3.82, 8.22], [-9.89, 3.8, 9.88], [-9.9, -3.81, 13.2], [-9.9, 3.81, 14.87], [-9.9, -3.81, 16.53], [-9.9, 3.81, 19.74], [-9.9, -3.81, 21.41], [-9.9, 3.81, 23.08], [-9.91, -3.83, 26.27], [-9.9, 3.79, 27.93], [-9.89, -3.82, 29.6], [-4.94, 0.95, 6.56], [-6.59, 1.9, 8.22], [-4.95, 0.95, 9.88], [-6.6, 1.9, 13.2], [-4.95, 0.95, 14.87], [-6.6, 1.9, 16.53], [-4.95, 0.95, 19.74], [-6.6, 1.9, 21.41], [-4.95, 0.95, 23.08], [-6.6, 1.89, 26.28], [-4.96, 0.93, 27.95], [-6.62, 1.87, 29.59], [-6.59, 3.8, 6.56], [-8.24, 4.76, 8.22], [-6.59, 3.8, 9.88], [-8.25, 4.76, 13.2], [-6.6, 3.81, 14.87], [-8.25, 4.76, 16.53], [-6.6, 3.81, 19.74], [-8.25, 4.76, 21.41], [-6.6, 3.81, 23.08], [-8.25, 4.74, 26.27], [-6.6, 3.79, 27.95], [-8.26, 4.73, 29.61], [-1.64, 0.95, 6.56], [-3.3, 1.9, 8.22], [-1.65, 0.95, 9.88], [-3.3, 1.9, 13.2], [-1.65, 0.95, 14.87], [-3.3, 1.9, 16.53], [-1.65, 0.95, 19.74], [-3.3, 1.9, 21.41], [-1.65, 0.95, 23.08], [-3.3, 1.89, 26.3], [-1.66, 0.93, 27.97], [-3.31, 1.87, 29.64], [-3.29, 3.8, 6.56], [-4.95, 4.76, 8.22], [-3.3, 3.8, 9.88], [-4.95, 4.76, 13.2], [-3.3, 3.81, 14.87], [-4.95, 4.76, 16.53], [-3.3, 3.81, 19.74], [-4.95, 4.76, 21.41], [-3.3, 3.81, 23.08], [-4.95, 4.74, 26.29], [-3.31, 3.79, 27.97], [-4.96, 4.75, 29.64], [-4.94, 6.66, 6.56], [-4.95, -0.96, 8.22], [-4.95, 6.66, 9.88], [-4.95, -0.95, 13.2], [-4.95, 6.67, 14.87], [-4.95, -0.95, 16.53], [-4.95, 6.67, 19.74], [-4.95, -0.95, 21.41], [-4.95, 6.67, 23.08], [-4.95, -0.98, 26.28], [-4.96, 6.65, 27.96], [-4.98, -0.98, 29.61], [-11.54, -4.77, 6.56], [-13.19, -3.82, 8.22], [-11.54, -4.77, 9.88], [-13.2, -3.81, 13.2], [-11.55, -4.76, 14.87], [-13.2, -3.81, 16.53], [-11.55, -4.76, 19.74], [-13.2, -3.81, 21.41], [-11.55, -4.76, 23.08], [-13.21, -3.83, 26.29], [-11.55, -4.78, 27.95], [-13.19, -3.82, 29.63], [-13.19, -1.91, 6.56], [-1.65, 4.76, 8.22], [-13.19, -1.91, 9.88], [-1.65, 4.76, 13.2], [-13.2, -1.9, 14.87], [-1.65, 4.76, 16.53], [-13.2, -1.9, 19.74], [-1.65, 4.76, 21.41], [-13.2, -1.9, 23.08], [-1.67, 4.75, 26.3], [-13.2, -1.93, 27.94], [-1.65, 4.74, 29.61], [-1.64, 6.66, 6.56], [-3.3, 7.61, 8.22], [-1.65, 6.66, 9.88], [-3.3, 7.62, 13.2], [-1.65, 6.67, 14.87], [-3.3, 7.62, 16.53], [-1.65, 6.67, 19.74], [-3.3, 7.62, 21.41], [-1.65, 6.67, 23.08], [-3.31, 7.6, 26.3], [-1.66, 6.66, 27.96], [-3.32, 7.59, 29.64], [-11.99, 3.65, 44.76], [-11.87, -1.24, 44.31], [-9.61, 2.65, 43.67], [-9.41, -2.49, 43.53], [-10.48, 0.09, 42.81], [-11.92, 3.48, 42.45], [-11.12, -3.05, 41.49], [-9.19, 1.65, 41.08], [-10.27, 4.2, 40.41], [-10.07, -0.9, 40.16], [-11.14, 1.66, 39.48], [-10.89, -3.62, 39.14], [-11.74, -1.57, 38.16], [-9.83, 3.16, 37.83], [-9.26, -2.85, 37.16], [-10.72, 0.61, 36.88], [-11.8, 3.18, 36.21], [-11.51, -2.14, 35.81], [-9.05, 1.3, 34.86], [-10.49, 4.71, 34.47], [-9.92, -1.23, 33.79], [-11.37, 2.14, 33.65], [-10.78, -3.94, 32.96], [-12.29, -0.28, 32.54], [-8.69, 5.07, 44.76], [-8.57, 0.19, 44.31], [-6.32, 4.08, 43.67], [-6.11, -1.06, 43.53], [-7.18, 1.52, 42.81], [-8.62, 4.9, 42.45], [-7.82, -1.63, 41.49], [-5.89, 3.08, 41.08], [-6.97, 5.63, 40.41], [-6.77, 0.53, 40.16], [-7.85, 3.09, 39.48], [-7.59, -2.19, 39.14], [-8.44, -0.14, 38.16], [-6.53, 4.59, 37.83], [-5.95, -1.42, 37.15], [-7.41, 2.04, 36.88], [-8.49, 4.61, 36.2], [-8.21, -0.7, 35.81], [-5.75, 2.74, 34.85], [-7.18, 6.14, 34.46], [-6.62, 0.19, 33.79], [-8.07, 3.57, 33.65], [-7.48, -2.5, 32.97], [-8.98, 1.15, 32.55], [-5.39, 6.5, 44.76], [-5.27, 1.62, 44.31], [-3.02, 5.51, 43.67], [-2.81, 0.37, 43.53], [-3.88, 2.95, 42.81], [-5.32, 6.33, 42.45], [-4.52, -0.2, 41.49], [-2.6, 4.51, 41.08], [-3.67, 7.05, 40.41], [-3.47, 1.96, 40.16], [-4.55, 4.52, 39.48], [-4.29, -0.76, 39.14], [-5.14, 1.29, 38.16], [-3.23, 6.02, 37.83], [-2.66, 0.01, 37.15], [-4.12, 3.47, 36.88], [-5.2, 6.03, 36.2], [-4.9, 0.74, 35.81], [-2.46, 4.16, 34.85], [-3.88, 7.57, 34.48], [-3.32, 1.63, 33.74], [-4.76, 4.99, 33.61], [-4.15, -1.08, 32.96], [-5.72, 2.57, 32.54], [-2.09, 7.93, 44.76], [-1.97, 3.04, 44.31], [-12.91, 1.22, 43.67], [-12.7, -3.92, 43.53], [-13.78, -1.34, 42.81], [-2.02, 7.76, 42.45], [-1.22, 1.23, 41.49], [-12.49, 0.22, 41.08], [-13.56, 2.77, 40.41], [-13.37, -2.33, 40.16], [-1.25, 5.95, 39.48], [-0.99, 0.67, 39.14], [-1.84, 2.72, 38.16], [-13.13, 1.73, 37.83], [-12.56, -4.28, 37.16], [-14.02, -0.82, 36.88], [-1.9, 7.46, 36.21], [-1.62, 2.15, 35.8], [-12.35, -0.13, 34.85], [-13.79, 3.28, 34.47], [-13.22, -2.66, 33.78], [-1.47, 6.42, 33.66], [-0.87, 0.34, 32.95], [-2.37, 4.03, 32.53]], "largest_force_eV_per_A": 0.032}, "run_times": ["structure search with the learned potential PET-MAD and D3 (252 atoms): 324 s on 16 vCPUs (AMD EPYC).", "r²SCAN+rVV10 potentials and edges of a bulk crystal in our DFT code (6 atoms): 6 s on 16 vCPUs (AMD EPYC).", "HSE06 band edges of a bulk crystal in our DFT code (6 atoms): 15 s on 16 vCPUs (AMD EPYC).", "r²SCAN+rVV10 relaxation of a slab in our DFT code, 3 runs (96 to 252 atoms): 91 to 1,677 s each on 16 vCPUs (AMD EPYC).", "r²SCAN+rVV10 single point of a slab in our DFT code (252 atoms): 547 s on 60 vCPUs (AMD EPYC).", "r²SCAN+rVV10 single point of a slab in our DFT code, 2 runs (96 to 156 atoms): 48 to 476 s each on 16 vCPUs (AMD EPYC, Intel Xeon)."]}